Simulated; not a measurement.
{"film": "amorphous In–Ga–Zn oxide (In:Ga:Zn = 4:2:3)", "defect": "one added F", "series": "Added F atoms in amorphous In–Ga–Zn oxide (In:Ga:Zn = 4:2:3), from site to site", "method": "Plane-wave PAW DFT in our DFT code, at the one k-point (¼, ¼, ¼) and at the film's own fixed lattice. r²SCAN found the structures, with the middle of a smooth cutoff at 330 eV in the searches and then at 540 eV. HSE06, DD-PBE0 and HISS are single points at those structures, at 510 eV. DD-PBE0 has 1/ε∞ = 0.267 of exact exchange, by the film's calculated ε∞, and HISS is a double range-separated hybrid. An even number of electrons was relaxed without spin, and then tested for a lower magnetic state in r²SCAN, but not in the hybrids. \"HSE06, relaxed\" is no single point, but has each structure converged again in HSE06. At each charge DFT relaxed starting structures about the site. Where a first round of those gave a form of the wanted sort, with an even number of electrons, a learned potential proposed more. The lowest form of that sort was taken, which needn't be the lowest in the cell. Where hops were searched, it then settled, step by step, into any lower minimum that it reaches with its charge kept, either over less than 0.2 eV or, if that minimum is no hop away, by a way no higher than its lowest hop. The film wasn't annealed about it. Only the ion F⁻ was searched, between the film's atoms or in the place of an O that it pushes out. The first starts lay within about 3.5 Å of the chosen O, and were followed wherever they relaxed to. A hop moves the defect by over 1.5 Å, or changes which anions are bonded to each other. It keeps its charge all the way, and in r²SCAN has a barrier back of at least 0.15 eV. Ways on which the charge leaves for a band weren't aimed at, and don't count. A move of under 2.5 Å counts only if the ion both loses a metal and gains one. Changing places with an O was hardly searched. A hop may only cross the void that it's in, and leaving that can take several times as much, so the lowest doesn't show how mobile it is. A hop's barrier is r²SCAN's highest saddle over the start, with no zero-point energy or correction for images. Where it has several, those within 0.1 eV of that one were tested too, and some lower ones, as where its prefactor is large. Its rate adds the waiting time over any of them that lengthens the wait by a quarter or more in some method. An untested one may still be the slowest. A rate is along that one way, and counts no time in any minimum but the start. A hop's end may fall further. A single hop may be undone, so these aren't the activation energies of diffusion. Climbing-image nudged elastic bands (NEBs) ran towards the likeliest neighbouring minima. A saddle was sought at each hump, and any that converged was relaxed down both sides, until saddles, or NEBs with no hump, joined the two ends, or a few rounds had run. The lowest hops found are given, with each sort of end in turn. Rates are from harmonic transition-state theory with quantum modes and no thermal expansion, times Skodje and Truhlar's tunnelling factor for a parabolic barrier. A prefactor is one saddle's rate divided by exp(−barrier/kT), so it includes the zero-point energy, which the barrier leaves out. Every method's rate has r²SCAN's prefactor, in which any other mode within 15 cm⁻¹ of zero counts as 15. The modes are the whole cell's, at the lower cutoff. Structures and charges are r²SCAN's. A way that was still unjoined after a few rounds of NEBs was dropped, unless those put it under every joined hop, in which case more were run. In, Ga and Zn count as bonded to O, F or N within 2.65, 2.35 and 2.5 Å, and to Cl within 0.35 more. Two anions are bonded within 2.1 Å, or 2.3 with Cl. A metal's count of O leaves out an added O₂. Its bond to O is broken or made if it passes that length by 0.15 Å on both sides.", "film's_making": "The film is modelled by 6 cubic, periodic and stoichiometric cells of 168 atoms, with no surface and no hydrogen of their own. A learned potential cooled each from a melt, at 10 K/ps from 1,900 to 700 K, at no pressure. 2 more of this film's cells were dropped for beginning to crystallise. r²SCAN relaxed the cells to zero pressure, though a cube keeps a shear stress of about 1 GPa, and aged them: it put a vacancy (neutral, and +2) or a proton at each O, or a hydride beside each metal atom, relaxed, undid that and relaxed again, and kept any form that was over 0.04 eV lower with no O–O or metal–metal bond. A wider search can still find lower ones. A sputtered or ALD film isn't made so, and its structure may differ.", "known_errors": "At 14 sites of seven such defects in two compositions, r²SCAN's search was repeated with about twice the starts and paths. Two, of F and Cl in an O's place, found lower starts and hadn't ended. Of the others' 14 lowest barriers, eight stayed within 0.05 eV, and six fell, by 3 to 23%, so a lower hop is often missed. Converged again in cells four times as large, in r²SCAN at the lower cutoff, 13 barriers moved by 0.06 eV (root mean square; 4% of their mean), and one of them by about 20%. Another, which moves 26 atoms, didn't converge there. At the same structures, 94 r²SCAN barriers, none of them O₂'s, differed in VASP by 0.05 eV (root mean square; 4% of their mean), and the oxide ion's by 9%. Against the RPA at the same structures, 131 barriers of F, Cl, N₂ and the oxide ion differed by 8% in r²SCAN, 4% in HSE06, 5% in DD-PBE0 and 14% in HISS (root mean squares, over their mean of 1.3 eV). These defects' prefactors weren't tested, and nor was the harmonic approximation.", "lab_check": "We know of no measured barrier or rate that is surely this defect's, so these values are unchecked.", "cell": {"atoms": "In32 Ga16 Zn24 O96", "side_Å": 13.03, "film's_density_g/cm³": 6.04}, "site": "cell 6, site 152, an O that was chosen at random, apart from its cell's others", "charges": [{"charge": "−1", "start": {"it_is": "a fluoride ion", "its_anions": [{"atom": "F", "its_metals_(and_how_many_O_each_has)": "Zn at 2.14 Å (4 O), In at 2.26 Å (4 O), In at 2.30 Å (5 O)", "Bader_charge_e": -0.8}]}, "search": "21 relaxations at neighbouring places, 20 NEBs and 21 saddles, some of which may be the same", "hops": [{"hop": "F moves to another place", "its_move_Å": 2.59, "its_metals": {"kept": "In", "lost": "InZn", "gained": "In2"}, "saddles_on_the_way": 1, "film's_change": {"furthest_move": "F by 2.59 Å", "move_over_0.5_Å": "1 F"}, "saddle": {"its_unstable_mode_moves_most": "F", "its_anions": [{"atom": "F", "its_metals_(and_how_many_O_each_has)": "In at 2.11 Å (5 O), Zn at 2.16 Å (4 O)", "Bader_charge_e": -0.8}], "atoms_within_3.5_Å_of_the_moving_F_xyz": "F 0.00 0.00 0.00; In 1.63 0.85 -1.03; Zn -1.52 1.51 -0.27; O -2.44 0.07 0.82; O 2.23 -1.22 -0.69; O 0.02 2.46 -0.98; In -2.51 -1.24 -0.83; Zn 2.01 -1.76 1.36; O 0.61 -2.95 0.81; O -2.52 0.69 -1.76; O 2.20 2.19 0.59; O -1.06 -2.57 -1.62; In 0.95 -2.86 -1.27", "imaginary_wavenumber_cm⁻¹": 73}, "end": {"it_is": "a fluoride ion", "its_anions": [{"atom": "F", "its_metals_(and_how_many_O_each_has)": "In at 2.23 Å (5 O), In at 2.33 Å (5 O), In at 2.39 Å (5 O)", "Bader_charge_e": -0.81}]}, "end_over_the_start_eV": {"r²SCAN": 0.25, "HSE06": 0.32, "DD-PBE0": 0.33, "HISS": 0.41, "HSE06, relaxed": 0.31}, "barrier_eV": {"r²SCAN": 0.48, "HSE06": 0.49, "DD-PBE0": 0.49, "HISS": 0.51, "HSE06, relaxed": 0.49}, "barrier's_range_across_methods": {"eV": 0.02, "percent_of_their_mean": 4}, "zero-point_change_eV": -0.01, "rates": {"100 °C": {"prefactor_THz": 4.5, "log10_of_the_rate_per_second": {"r²SCAN": 6.1, "HSE06": 6.1, "DD-PBE0": 6.0, "HISS": 5.8, "HSE06, relaxed": 6.1}, "range_in_decades": 0.3}, "250 °C": {"prefactor_THz": 4.5, "log10_of_the_rate_per_second": {"r²SCAN": 8.0, "HSE06": 8.0, "DD-PBE0": 7.9, "HISS": 7.8, "HSE06, relaxed": 8.0}, "range_in_decades": 0.2}, "400 °C": {"prefactor_THz": 4.5, "log10_of_the_rate_per_second": {"r²SCAN": 9.0, "HSE06": 9.0, "DD-PBE0": 9.0, "HISS": 8.9, "HSE06, relaxed": 9.0}, "range_in_decades": 0.2}}}, {"hop": "F moves to another place", "its_move_Å": 2.05, "its_metals": {"kept": "Zn", "lost": "In2", "gained": "InGa"}, "saddles_on_the_way": 2, "film's_change": {"furthest_move": "F by 2.05 Å", "move_over_0.5_Å": "1 F, 3 O and 1 Zn", "bonds_broken": "1 In–O and 1 Zn–O", "bonds_made": "1 In–O, 1 Ga–O and 3 Zn–O"}, "saddle": {"its_unstable_mode_moves_most": "F", "its_anions": [{"atom": "F", "its_metals_(and_how_many_O_each_has)": "Zn at 1.89 Å (4 O)", "Bader_charge_e": -0.8}], "atoms_within_3.5_Å_of_the_moving_F_xyz": "F 0.00 0.00 0.00; Zn 1.55 -1.04 -0.32; Ga -1.17 -1.04 2.32; O 0.43 -2.59 -1.13; O -2.52 0.88 -1.01; O 2.58 0.34 1.18; O 0.12 0.20 2.87; In -1.29 -2.76 -0.02; O 1.71 -0.34 -2.50; In 2.04 2.25 0.76; O -0.15 -2.55 1.81; O -2.25 0.83 2.24; O -2.60 -1.65 1.22; O 0.41 2.80 1.85; Ga -3.21 1.03 0.66", "imaginary_wavenumber_cm⁻¹": 114}, "end": {"it_is": "a fluoride ion", "its_anions": [{"atom": "F", "its_metals_(and_how_many_O_each_has)": "Zn at 2.03 Å (4 O), Ga at 2.12 Å (5 O), In at 2.51 Å (5 O)", "Bader_charge_e": -0.8}]}, "end_over_the_start_eV": {"r²SCAN": 0.46, "HSE06": 0.41, "DD-PBE0": 0.41, "HISS": 0.42, "HSE06, relaxed": 0.42}, "barrier_eV": {"r²SCAN": 0.63, "HSE06": 0.61, "DD-PBE0": 0.61, "HISS": 0.63, "HSE06, relaxed": 0.62}, "barrier's_range_across_methods": {"eV": 0.03, "percent_of_their_mean": 4}, "zero-point_change_eV": -0.02, "other_saddles_that_slow_it": [{"over_r²SCAN's_highest_eV": {"r²SCAN": -0.11, "HSE06": -0.09, "DD-PBE0": -0.1, "HISS": -0.09}, "imaginary_wavenumber_cm⁻¹": 54, "zero-point_change_eV": -0.02, "prefactor_THz": {"100 °C": 0.86, "250 °C": 0.78, "400 °C": 0.75}}], "rates": {"100 °C": {"prefactor_THz": 1.9, "log10_of_the_rate_per_second": {"r²SCAN": 3.7, "HSE06": 4.0, "DD-PBE0": 4.0, "HISS": 3.7, "HSE06, relaxed": 3.8}, "range_in_decades": 0.3}, "250 °C": {"prefactor_THz": 1.8, "log10_of_the_rate_per_second": {"r²SCAN": 6.1, "HSE06": 6.3, "DD-PBE0": 6.3, "HISS": 6.1, "HSE06, relaxed": 6.1}, "range_in_decades": 0.2}, "400 °C": {"prefactor_THz": 1.8, "log10_of_the_rate_per_second": {"r²SCAN": 7.4, "HSE06": 7.5, "DD-PBE0": 7.5, "HISS": 7.3, "HSE06, relaxed": 7.4}, "range_in_decades": 0.2}}, "notes": ["Its rates count the other saddle given too, while the barrier and the prefactor beside them are those of r²SCAN's highest alone. A height over it is from single points at both saddles, as the search left them, with spin tested only at a narrow gap. Relaxed HSE06 takes HSE06's."]}], "barriers_of_the_other_hops_that_were_found,_in_r²SCAN_at_the_lower_cutoff_eV": [1.15, 1.85]}], "note_on_the_runs": "A run of rough relaxations has up to four, with the time of all and the steps of the longest.", "run_times": ["rough r²SCAN relaxations of a search, in our DFT code, 6 runs (169 atoms): 173 to 965 s each on 4 vCPUs (AMD EPYC, Intel Xeon).", "rough r²SCAN bands, with their saddles and descents, in our DFT code, 20 runs (169 atoms): 214 to 6,309 s each on 4 vCPUs (AMD EPYC, AMD EPYC 9755, Intel Xeon).", "r²SCAN saddle search and single point, in our DFT code, 2 runs (169 atoms): 264 to 275 s each on 8 vCPUs (AMD EPYC 9755).", "single points in HSE06, DD-PBE0, HISS, with the search for lower states, in our DFT code, 4 runs (169 atoms): 39 to 51 s each on one H100.", "HSE06 saddle search and single point, in our DFT code, 2 runs (169 atoms): 31 to 33 s each on one H100.", "r²SCAN relaxation and single point, in our DFT code, 2 runs (169 atoms): 215 to 448 s each on 8 vCPUs (AMD EPYC 9755, Intel Xeon).", "HSE06 relaxation and single point, in our DFT code, 2 runs (169 atoms): 24 to 25 s each on one H100.", "the whole cell's rough r²SCAN force constants, by finite differences, in our DFT code, 4 runs (169 atoms): 201 to 230 s each on one H100.", "single points in r²SCAN, HSE06, DD-PBE0, HISS, with the search for lower states, in our DFT code, 2 runs (169 atoms): 46 to 47 s each on one H100."]}